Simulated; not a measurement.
{"material": "amorphous Al₅₅Si₄₅ oxynitride with 33% N", "family": "silicate, aluminate and oxynitride glasses", "design": {"Al": 55, "Mg": 0, "Sr": 0, "La": 0, "Y": 0, "Sc": 0, "Ta": 0, "Ti": 0, "nitrogen": 33}, "nominal_atomic_percent": {"Al": 22.17, "Si": 18.14, "O": 39.99, "N": 19.7}, "method": "One small cell of this glass, which a learned potential quenched from the melt. r²SCAN in the DFT code relaxed the atoms without spin, in a cell whose volume the potential had set, and HSE06 was run on the result. A gap lies between a cell's highest filled and lowest empty levels at Γ, so tail and defect states count. The formation energy is from the elements' crystals and O₂ and N₂ molecules, with no correction. The quench is many orders of magnitude faster than any real melt's, and the glass has no hydrogen or pores, so a deposited film may be denser or lighter. This composition may crystallise, unmix or lose nitrogen when it is really melted.", "check_against_measurements": "None of these values has been checked against measurements.", "atoms_in_the_cell": {"Al": 18, "N": 16, "O": 33, "Si": 15}, "shows_crystalline_order": false, "formation_energy_ev_per_atom": -2.335, "r2scan_gap_ev": 3.462, "hse06_gap_ev": 4.349, "relaxation": {"converged": true, "steps": 6, "energy_change_ev": -0.112, "largest_force_left_ev_per_angstrom": 0.023}, "structure_from_the_learned_potential": {"cubic_cell_side_angstrom": 9.94, "positions_angstrom": {"Al": [[9.006, 5.779, 4.068], [6.783, 5.713, 1.834], [3.821, 2.401, 8.275], [7.867, 1.717, 1.012], [6.163, 0.769, 5.064], [0.742, 5.201, 6.979], [8.223, 4.164, 9.025], [7.998, 8.673, 2.796], [6.91, 7.259, 9.698], [3.157, 6.515, 7.616], [2.557, 2.768, 2.397], [3.601, 4.233, 5.502], [1.076, 3.692, 4.168], [8.227, 1.623, 7.385], [6.225, 0.254, 8.415], [1.678, 2.329, 6.78], [8.607, 7.505, 5.827], [0.807, 3.153, 9.731]], "N": [[9.017, 0.358, 1.919], [7.231, 5.004, 3.629], [4.681, 3.259, 9.74], [6.568, 2.773, 1.962], [4.252, 8.63, 2.343], [3.513, 8.27, 7.311], [9.581, 8.755, 6.779], [4.51, 9.783, 5.02], [0.451, 8.884, 9.587], [4.417, 0.612, 7.834], [5.166, 6.997, 3.839], [1.167, 2.089, 3.292], [0.369, 5.033, 3.162], [6.702, 9.535, 3.708], [4.978, 5.778, 1.38], [6.915, 5.327, 9.803]], "O": [[3.577, 0.072, 0.072], [3.915, 1.588, 1.933], [1.768, 9.543, 1.945], [9.906, 1.461, 6.851], [1.081, 1.554, 0.5], [6.276, 1.104, 0.162], [2.04, 0.455, 6.227], [2.995, 7.695, 9.726], [2.55, 5.428, 6.362], [4.35, 5.637, 8.551], [6.168, 2.471, 4.666], [1.88, 4.032, 1.168], [5.666, 8.516, 9.126], [6.983, 6.852, 5.821], [6.93, 0.639, 6.683], [1.37, 6.585, 8.159], [2.036, 2.677, 8.473], [0.79, 6.439, 0.794], [9.502, 5.943, 5.835], [8.793, 7.556, 3.966], [9.758, 0.175, 4.526], [5.175, 4.887, 5.524], [0.017, 4.397, 8.494], [2.65, 6.355, 2.552], [7.397, 7.457, 1.533], [8.183, 7.611, 8.611], [8.557, 2.491, 3.705], [8.212, 0.322, 8.729], [7.56, 3.098, 7.846], [2.933, 3.809, 3.882], [0.866, 3.64, 5.91], [8.9, 2.983, 0.304], [3.462, 2.798, 6.522]], "Si": [[3.972, 8.877, 8.87], [5.306, 2.222, 0.984], [1.376, 7.413, 9.58], [0.57, 0.114, 0.931], [0.404, 0.079, 6.02], [1.414, 5.483, 1.952], [6.105, 5.951, 4.808], [5.195, 8.761, 3.815], [7.052, 3.18, 3.538], [9.129, 8.883, 8.423], [4.177, 6.861, 2.407], [5.131, 4.954, 9.786], [9.663, 1.313, 3.34], [3.677, 9.726, 6.467], [3.341, 9.839, 1.643]]}}, "structure_relaxed_by_dft": {"cubic_cell_side_angstrom": 9.94, "positions_angstrom": {"Al": [[9.015, 5.784, 4.055], [6.764, 5.727, 1.837], [3.836, 2.412, 8.27], [7.886, 1.71, 0.998], [6.151, 0.78, 5.062], [0.757, 5.195, 6.965], [8.219, 4.162, 9.025], [7.984, 8.686, 2.791], [6.871, 7.255, 9.697], [3.172, 6.501, 7.575], [2.598, 2.771, 2.418], [3.622, 4.229, 5.491], [1.09, 3.682, 4.161], [8.215, 1.631, 7.385], [6.207, 0.248, 8.404], [1.689, 2.336, 6.784], [8.599, 7.508, 5.824], [0.801, 3.153, 9.727]], "N": [[9.028, 0.347, 1.93], [7.234, 5.011, 3.626], [4.689, 3.265, 9.751], [6.59, 2.748, 1.964], [4.255, 8.652, 2.35], [3.495, 8.273, 7.327], [9.571, 8.758, 6.784], [4.522, 9.777, 5.044], [0.431, 8.825, 9.604], [4.419, 0.62, 7.845], [5.175, 7.01, 3.834], [1.177, 2.09, 3.261], [0.372, 5.014, 3.165], [6.702, 9.548, 3.715], [4.974, 5.818, 1.361], [6.915, 5.32, 9.815]], "O": [[3.539, 0.095, 0.066], [3.927, 1.572, 1.938], [1.765, 9.545, 1.937], [9.898, 1.472, 6.862], [1.008, 1.505, 0.394], [6.284, 1.098, 0.159], [2.038, 0.475, 6.252], [3.0, 7.694, 9.767], [2.548, 5.423, 6.332], [4.36, 5.629, 8.529], [6.171, 2.489, 4.669], [1.901, 4.005, 1.192], [5.641, 8.532, 9.128], [6.975, 6.873, 5.82], [6.923, 0.634, 6.694], [1.393, 6.578, 8.155], [2.056, 2.716, 8.468], [0.802, 6.388, 0.783], [9.491, 5.945, 5.835], [8.784, 7.558, 3.957], [9.775, 0.191, 4.542], [5.182, 4.916, 5.549], [0.01, 4.391, 8.482], [2.647, 6.355, 2.569], [7.397, 7.461, 1.525], [8.134, 7.613, 8.586], [8.566, 2.474, 3.722], [8.22, 0.323, 8.746], [7.534, 3.087, 7.869], [2.941, 3.816, 3.875], [0.876, 3.632, 5.894], [8.899, 3.004, 0.32], [3.473, 2.796, 6.512]], "Si": [[3.949, 8.892, 8.879], [5.326, 2.218, 0.98], [1.402, 7.377, 9.586], [0.565, 0.088, 0.917], [0.402, 0.095, 6.047], [1.429, 5.464, 1.967], [6.103, 5.967, 4.811], [5.195, 8.766, 3.82], [7.069, 3.179, 3.543], [9.113, 8.867, 8.434], [4.167, 6.881, 2.408], [5.128, 4.967, 9.782], [9.676, 1.309, 3.338], [3.687, 9.723, 6.48], [3.336, 9.835, 1.639]]}}, "run_times": ["a learned potential's quench at 7 K/ps in LAMMPS, 4 melts to a run, 4 runs (399 to 402 atoms): 4,007 to 4,403 s each on 4 vCPUs (AMD EPYC).", "a learned potential's quench of 6 small cells in LAMMPS (82 atoms): 211 s on 4 vCPUs (AMD EPYC).", "r²SCAN relaxation, 6 runs (79 to 82 atoms): 27 to 57 s each on 16 vCPUs (Intel Xeon).", "r²SCAN single point, 6 runs (79 to 82 atoms): 7 to 25 s each on 16 vCPUs (Intel Xeon).", "HSE06 single point, 6 runs (79 to 82 atoms): 21 to 45 s each on 16 vCPUs (Intel Xeon)."]}